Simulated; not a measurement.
{"subject": "a clean grain boundary", "material": "WC (WC type)", "boundary": "(11-25) twin boundary", "method": "Plane-wave PAW DFT in our DFT code, at 0 K, without vibrations or spin–orbit coupling. The cell is a periodic bicrystal of 92 atoms, with two equivalent boundaries about 12 Å apart. r²SCAN relaxed its atoms (to 0.01 eV/Å, from a shaken start in place of the program's test for saddles) and its third vector, with the other two held at r²SCAN's bulk lattice. The boundary's energy is the bicrystal's excess over the perfect crystal, on the same k-points in the plane. The work of separation is the energy to part one boundary into two faces in the same repeat, so it has no plastic work and no larger reconstruction. The faces are as the cut leaves them, and may keep part of the boundary. r²SCAN relaxed the faces on a coarser mesh, and their energy is on the bicrystal's. The values in PBEsol and RPBE are single points on r²SCAN's structures, scaled evenly to each method's own bulk volume. The bicrystal's mesh has 90 k-points, a Gaussian smearing of 0.15 eV is extrapolated to none, and the smooth cutoff's middle is 450 eV in r²SCAN, 450 eV in PBEsol and 450 eV in RPBE. The search for lower electronic states was on for these energies.", "search": "Potentials only proposed the structures. 1,245 trials, many with annealing, varied the grains' slide and the boundary's number of atoms, in repeats of up to 2 coincidence cells, at the crystal's own composition. Most ran on the learned potential NEP89, and the learned potential PET-MAD ranked the best. The first two searches, which were independent, ended on the same energy. r²SCAN relaxed 5 candidates, and this is the lowest that ended soundly, or the simplest within 0.003 J/m² plus 0.7% of it. The cut is the weakest that the potential found among 81 flat and wavy ones, with the two weakest compared in r²SCAN.", "lab_check": "Our energies of conducting compounds' boundaries have no lab check, as we found no usable measurement.", "our_tests": "These are of samples from all our crystals. Of 62 boundaries searched again, about three times as long and from other seeds, 4 fell by 3 to 5% in energy and no other by over 1%. In 30, grains 1.7 times as thick changed the energy by 1.3% on average (at most 6.5%), and the excess volume by 0.03 Å (10% of its mean). Relaxing 13 again, with no symmetry and the program's own tolerances and test for saddles, left 12 within 0.5%, while one grain of the other transformed. On six, VASP's r²SCAN was within 3% of our DFT code's in the work of separation, and in the energy within 4%, or 0.003 J/m² for a twin of 0.02.", "doubts": ["Its work of separation is an upper bound, as a larger repeat or a further search may find a weaker cut."], "geometry": {"relation": "The upper grain is the lower one turned by 180° about the boundary's normal.", "disorientation_deg": 72, "lower_grain's_directions": {"x": "[1-100]", "y": "[5 5 -10 -6]"}, "r²SCAN_lattice_constants_A": [2.913, 2.913, 2.836], "in_series": ["twins by 180° on planes through [1-100], at 43° (twice the plane's angle to (0001))"]}, "boundary_energy_J_m2": {"r²SCAN": 3.924, "PBEsol": 3.976, "RPBE": 3.615}, "work_of_separation_J_m2": {"r²SCAN": 5.22, "PBEsol": 5.74, "RPBE": 4.45}, "agreement": "The methods agree on the sign of the boundary's energy, and span 9% of r²SCAN's value. The methods agree on the sign of the work of separation, and span 25% of r²SCAN's value.", "r²SCAN_plain_faces": {"about": "r²SCAN relaxed the perfect crystal's slab, 14 Å thick or more and in its smallest repeat, at the flat cut on this plane that the potential found weakest. Where the grains' planes differ, it's the mean of their two slabs. The work to those faces is the work of that cleaving less the boundary's energy.", "work_of_cleaving_the_perfect_crystal_J_m2": 9.56, "work_of_separation_to_those_faces_J_m2": 5.63}, "r²SCAN_form": {"about": "A bond joins unlike atoms within 2.75 Å, so any between like atoms go uncounted. An atom is disturbed if its nearest shells, of twelve or more atoms, lie, as a root mean square, over a tenth of the shortest bond from their places in either grain. A hole's radius is the distance from its middle to the nearest nucleus. Counts are for one boundary.", "excess_volume_A3_per_A2": 0.22, "repeat_in_coincidence_cells": 1, "repeat's_area_A2": 39.4, "the_boundary's_plane_is": "no mirror or glide plane", "disturbed_atoms_per_nm2": 48.2, "net_bonds_missing_per_nm2": 17.8, "bonds_cut_in_separation_per_nm2": 20.3, "shortest_distances_A": {"bicrystal": {"C–C": 1.47, "C–W": 1.98, "W–W": 2.57}, "bulk": {"C–C": 2.84, "C–W": 2.2, "W–W": 2.84}}, "roomiest_hole's_radius_A": {"bicrystal": 2.02, "bulk": 1.82}}, "r²SCAN_sites": {"about": "The 12 most disturbed of the boundary's unlike sites, and then the bulk's.", "columns": ["element", "height_over_the_boundary_A", "in_each_repeat", "bonds", "shortest_bond_A", "mean_bond_A", "voronoi_volume_A3", "bader_charge_e"], "rows": [["C", 0.38, 1, 6, 2.13, 2.25, 11.3, -1.57], ["W", 0.21, 1, 6, 1.98, 2.15, 10.3, 1.57], ["W", -0.71, 1, 4, 2.09, 2.15, 11.7, 0.96], ["C", -0.37, 1, 4, 2.05, 2.11, 9.3, -1.1], ["C", 1.08, 1, 4, 2.11, 2.18, 9.8, -0.97], ["W", 0.67, 1, 5, 2.06, 2.25, 12.0, 1.27], ["C", -0.95, 1, 5, 1.98, 2.11, 10.6, -1.44], ["W", -1.08, 1, 5, 2.06, 2.17, 11.4, 1.37], ["C", -1.3, 1, 6, 2.15, 2.25, 11.3, -1.46], ["C", -2.01, 1, 5, 2.09, 2.13, 11.4, -1.39], ["W", 1.26, 1, 4, 2.13, 2.2, 13.4, 1.08], ["W", 1.76, 1, 5, 2.15, 2.2, 11.6, 1.27], ["W", "bulk", null, 6, 2.2, 2.2, 10.4, 1.49], ["C", "bulk", null, 6, 2.2, 2.2, 10.4, -1.49]]}, "r²SCAN_other_forms": [{"repeat_in_coincidence_cells": 2, "boundary_energy_J_m2": 4.001, "excess_volume_A3_per_A2": 0.27}, {"repeat_in_coincidence_cells": 2, "boundary_energy_J_m2": 4.196, "excess_volume_A3_per_A2": 0.25}], "r²SCAN_structure": {"about": "The relaxed bicrystal, in Cartesian Å. One boundary lies at z = 12.38, and the other at about 0.", "cell": [[5.045, 0.0, 0.0], [-2.522, 7.814, 0.0], [0.0, 0.0, 24.76]], "atoms": ["W -1.59 6.99 0.21", "C 0.03 3.74 0.38", "W 3.48 0.16 0.67", "C 2.53 5.07 1.08", "W 1.00 1.88 1.26", "C -0.02 6.46 1.68", "W 3.43 3.23 1.76", "C 0.09 0.02 2.05", "W 0.86 4.60 2.27", "C 2.59 1.33 2.55", "W -1.64 5.95 2.85", "C 0.06 2.71 3.05", "W 0.89 7.31 3.39", "C 2.57 4.07 3.62", "W 0.90 0.85 3.89", "C 0.05 5.43 4.15", "W 3.42 2.20 4.40", "C 2.58 6.79 4.70", "W 0.89 3.56 4.93", "C 2.58 0.34 5.21", "W 3.41 4.91 5.47", "C 0.05 1.69 5.73", "W 0.89 6.27 6.00", "C 2.57 3.04 6.26", "W -1.63 7.63 6.54", "C 0.05 4.39 6.79", "W 3.42 1.17 7.07", "C 2.58 5.76 7.31", "W 0.89 2.52 7.60", "C 0.06 7.12 7.85", "W 3.41 3.88 8.11", "C 0.06 0.67 8.39", "W 0.89 5.23 8.63", "C 2.58 2.02 8.92", "W -1.63 6.61 9.17", "C 0.04 3.37 9.44", "W 3.43 0.12 9.72", "C 2.54 4.74 9.93", "W 0.91 1.51 10.29", "C 0.07 6.08 10.37", "W 3.36 2.91 10.75", "C -2.38 7.48 11.08", "W 0.89 4.27 11.30", "C 2.52 1.00 11.43", "W -1.48 5.55 11.67", "C 0.01 2.55 12.01", "W 4.12 0.82 12.59", "C 2.49 4.07 12.76", "W -0.96 7.66 13.05", "C -0.01 2.74 13.46", "W 1.53 5.94 13.64", "C 2.54 1.35 14.06", "W -0.90 4.58 14.14", "C 2.44 7.80 14.43", "W 1.66 3.22 14.65", "C -0.07 6.48 14.93", "W 4.17 1.86 15.23", "C 2.46 5.11 15.43", "W 1.63 0.51 15.77", "C -0.05 3.75 16.00", "W 1.62 6.97 16.27", "C 2.47 2.39 16.53", "W -0.89 5.61 16.78", "C -0.06 1.02 17.08", "W 1.63 4.26 17.31", "C -0.05 7.48 17.59", "W -0.89 2.90 17.85", "C 2.47 6.12 18.11", "W 1.63 1.54 18.38", "C -0.05 4.77 18.64", "W 4.15 0.18 18.92", "C 2.47 3.42 19.17", "W -0.90 6.64 19.45", "C -0.06 2.05 19.69", "W 1.63 5.29 19.98", "C 2.47 0.69 20.23", "W -0.88 3.93 20.49", "C 2.46 7.14 20.77", "W 1.64 2.58 21.01", "C -0.06 5.80 21.30", "W 4.15 1.20 21.54", "C 2.48 4.44 21.82", "W -0.91 7.69 22.10", "C -0.02 3.07 22.31", "W 1.62 6.31 22.67", "C 2.45 1.74 22.75", "W -0.84 4.91 23.13", "C 4.90 0.34 23.46", "W 1.63 3.55 23.68", "C 0.00 6.82 23.81", "W 4.00 2.26 24.05", "C 2.52 5.27 24.39"]}, "notes_on_the_results": {"doubts": ["In r²SCAN, PBEsol and RPBE the cleaved cell is spin-polarised."]}, "run_times": ["search for the boundary's low forms, on the learned potential NEP89 (in LAMMPS) and the learned potential PET-MAD, 2 runs: 944 to 1,025 s each on 16 vCPUs (Intel Xeon).", "r²SCAN relaxation of the bulk, in our DFT code (2 atoms): 23 s on 16 vCPUs (AMD EPYC).", "r²SCAN relaxation of one form of the boundary, with single points of it and of the perfect crystal, in our DFT code, 3 runs (92 atoms): 405 to 661 s each on 16 vCPUs (AMD EPYC, Intel Xeon).", "r²SCAN relaxation of one form of the boundary, with single points of it and of the perfect crystal, in our DFT code (176 atoms): 1,234 s on 32 vCPUs (Intel Xeon).", "r²SCAN relaxation of one form of the boundary, with single points of it and of the perfect crystal, in our DFT code (180 atoms): 31 s on one H100.", "r²SCAN single points of the bicrystal and the perfect crystal, in our DFT code, 3 runs (92 to 180 atoms): 42 to 98 s each on one H100.", "search for the weakest cut, on the learned potential PET-MAD (92 atoms): 97 s on 16 vCPUs (AMD EPYC).", "r²SCAN relaxation and single point of the cleaved cell, in our DFT code, 3 runs (54 to 92 atoms): 37 to 112 s each on one H100.", "PBEsol relaxation of the bulk, in our DFT code (2 atoms): 26 s on 16 vCPUs (AMD EPYC).", "PBEsol single points of the bicrystal and the perfect crystal, in our DFT code (92 atoms): 44 s on one H100.", "PBEsol single point of the cleaved cell, in our DFT code (92 atoms): 27 s on one H100.", "RPBE relaxation of the bulk, in our DFT code (2 atoms): 22 s on 16 vCPUs (AMD EPYC).", "RPBE single points of the bicrystal and the perfect crystal, in our DFT code (92 atoms): 47 s on one H100.", "RPBE single point of the cleaved cell, in our DFT code (92 atoms): 29 s on one H100.", "search for the perfect crystal's weakest flat cut, on the learned potential PET-MAD (54 atoms): 32 s on 8 vCPUs (AMD EPYC)."]}